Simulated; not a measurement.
{"material": "F-43m InP(110) on Pna2₁ CdP₂(100)", "family": "junctions of semiconductors and insulators", "design": {"substrate": "CdP2", "film": "InP", "fit": 1}, "method": "One abrupt interface between two stoichiometric slabs in vacuum, at 0 K, with the film strained to the substrate. Indices are on the axes of each space group's standard setting. Each crystal was relaxed beforehand in r²SCAN+rVV10 in VASP. The learned potential PET-MAD ranked its faces and endings, and with D3 chose the arrangement, and but for magnetic metals and some other magnets set the film's thinning and inner displacements and each slab's far face, which DFT holds as they are. r²SCAN+rVV10 in our DFT code (PAW, 480 eV, dipole correction) relaxed up to 6 Å on each side of the interface, and the same atoms of each slab alone, for up to three pairs of endings. The values are those of the pair with the highest work of separation less the cost of its two cuts, which is the potential's less what the bare slabs gain in DFT. Band edges are those of the unstrained bulk crystals in HSE06, plus any spin–orbit shift from r²SCAN in VASP, lined up by the atoms' potentials in each slab's middle, and followed to the interface along any field there.", "check_against_measurements": {"summary": "The valence offsets were compared with published measurements on 103 pairs, whatever face was measured, and the conduction offsets on 40, many of them derived from measured gaps. They were 0.91 and 0.93 eV off (root mean square). Half of the valence offsets were within 0.38 eV, but 19 missed by over 1 eV, and the worst by 3.9 eV. Sorted afterwards, those with a face that is said to be made neutral by a partly filled plane, or with a warning of a field, did no better than predicting no change, and those with a gap of over 6 eV were about 1.2 eV off. The work and the dipole are unchecked. About a fifth of the library was added after this comparison: most of its magnets, ordered alloys and semimetals, every crystal of over 24 atoms, and those with Pr, Nd or a noble gas.", "properties": {"valence offset": {"bar": "missed, with a mean error in a change of 0.92 eV, against a bar of 0.35 and 1.76 for predicting no change", "least_change_taken_as_resolved": "0.95 eV"}, "conduction offset": {"bar": "missed, with a mean error in a change of 0.70 eV, against a bar of 0.35 and 1.42 for predicting no change", "least_change_taken_as_resolved": "0.95 eV"}}}, "known_limit": "Our DFT code often warns that a k-mesh, which is shifted off Γ, lacks the crystal's symmetry. For 107 bulk crystals with that warning, the HSE06 gaps were within 0.1 eV of VASP's. Its effect on the slabs is untested.", "warnings": ["Nothing tests how far the two crystals would react in time, or whether this interface could be grown. Other faces, endings or oxygen contents can give very different values."], "caution": "Some of these results are doubtful; see the notes after them.", "substrate": {"formula": "CdP2", "space_group": "Pna2_1", "lattice_lengths_A": [9.919, 5.402, 5.17], "face": "(100)", "cells_in_the_ending": 1, "outer_planes_before_relaxing": "Cd, P at 0.3 Å, P₂ at 1.5 Å, P at 2.7 Å", "on_the_relaxed_bare_face": "each element's outermost atom lies at a depth of 0.0 Å for P and 0.3 Å for Cd", "hse06_gap_eV": 2.12, "r2scan_rvv10_gap_without_spin_orbit_coupling_eV": 1.6, "spin_orbit_coupling_included": true, "bare_ionisation_energy_eV": 5.06, "bare_electron_affinity_eV": 2.94}, "film": {"formula": "InP", "space_group": "F-43m", "lattice_lengths_A": [5.886, 5.886, 5.886], "face": "(110)", "cells_in_the_ending": 1, "outer_planes_before_relaxing": "InP, InP at 2.1 Å", "on_the_relaxed_bare_face": "each element's outermost atom lies at a depth of 0.0 Å for P and 0.7 Å for In", "note": "The lattice lengths are the unstrained crystal's, and the bare levels the strained film's.", "hse06_gap_eV": 1.38, "r2scan_rvv10_gap_without_spin_orbit_coupling_eV": 1.06, "spin_orbit_coupling_included": true, "bare_ionisation_energy_eV": 5.54, "bare_electron_affinity_eV": 4.16}, "fit": "6 cells of InP(110) on 5 of CdP₂(100), with [001] along [012], in 139.7 Å² and 252 atoms; the film is strained by −0.2% and −4.8% in the plane and +1.7% along its normal", "values": {"valence_offset_eV": -0.05, "conduction_offset_eV": -0.78, "work_of_separation_J_per_m2": 0.56, "shortest_distance_across_A": 2.28, "interface_dipole_eV": 0.43, "alignment": "between types I and II, as the two valence edges are nearly level"}, "standard_errors": {}, "definitions": {"valence_offset_eV": "The film's valence edge less the substrate's.", "conduction_offset_eV": "The film's conduction edge less the substrate's.", "work_of_separation_J_per_m2": "The energy to part the interface into two relaxed slabs, with the film still strained.", "shortest_distance_across_A": "The shortest distance between an atom of the substrate and one of the film.", "interface_dipole_eV": "How far joining raises the film's levels against the substrate's, from where a common vacuum level puts them."}, "search": ["the learned potential PET-MAD, with D3's dispersion, relaxed 32 placings, and has a work of separation of 0.63 J/m² for this one", "CdP₂ ends, before relaxing and in one cell of its face, in Cd, P at 0.3 Å, P₂ at 1.5 Å, P at 2.7 Å", "InP ends, before relaxing and in one cell of its face, in InP, InP at 2.1 Å"], "other_endings": [], "bonding": "shortest distance across 2.28 Å (P–P, the film's atom first); contacts within 1.17 times their covalent radii and 0.7 Å of both atoms' shortest: P–P 0.7 per nm² at 2.28 Å, P–Cd 2.9 per nm² at 2.53–2.60 Å, In–P 1.4 per nm² at 2.61–2.70 Å, In–Cd 0.7 per nm² at 2.66 Å", "structure": {"cell_A": [[-10.34, 5.402, 0.0], [-5.17, -10.805, 0.0], [0.0, 0.0, 56.0]], "symbols": "Cd P P P P Cd Cd P P P P Cd Cd P P P P Cd Cd P P P P Cd Cd P P P P Cd Cd P P P P Cd Cd P P P P Cd Cd P P P P Cd Cd P P P P Cd Cd P P P P Cd Cd P P P P Cd Cd P P P P Cd Cd P P P P Cd Cd P P P P Cd Cd P P P P Cd Cd P P P P Cd Cd P P P P Cd Cd P P P P Cd Cd P P P P Cd Cd P P P P Cd In P In P In P In P In P In P In P In P In P In P In P In P In P In P In P In P In P In P In P In P In P In P In P In P In P In P In P In P In P In P In P In P In P In P In P In P In P In P In P In P In P In P In P In P In P In P In P In P In P In P In P In P In P In P In P In P In P In P In P In P In P In P In P In P In P In P", "substrate_atoms": 120, "positions_from_the_learned_potential_A": [[-7.55, -4.76, 7.67], [-5.82, -2.9, 7.38], [-6.93, -1.56, 8.68], [-9.63, -3.91, 8.83], [-8.55, -2.39, 9.93], [-10.33, -0.56, 10.27], [-7.75, -3.24, 12.17], [-5.96, -5.08, 12.5], [-6.98, -1.23, 13.63], [-9.57, -4.18, 13.75], [-8.55, -0.32, 14.87], [-10.34, -2.16, 15.21], [-7.75, -4.86, 17.13], [-5.96, -3.02, 17.46], [-6.98, -1.48, 18.59], [-9.57, -3.93, 18.71], [-8.55, -2.38, 19.83], [-10.34, -0.54, 20.17], [-7.66, -3.21, 22.05], [-5.84, -5.04, 22.38], [-7.08, -1.18, 23.61], [-9.4, -4.28, 23.59], [-8.9, -0.37, 24.61], [-10.62, -2.31, 24.78], [-7.55, 0.64, 7.67], [-5.82, 2.5, 7.38], [-12.1, -6.96, 8.68], [-9.63, 1.5, 8.83], [-8.55, 3.02, 9.93], [-10.33, 4.85, 10.27], [-7.75, 2.16, 12.17], [-5.96, 0.32, 12.5], [-12.15, -6.63, 13.63], [-9.57, 1.23, 13.75], [-13.72, -5.72, 14.87], [-10.34, 3.24, 15.21], [-7.75, 0.54, 17.13], [-5.96, 2.38, 17.46], [-12.15, -6.88, 18.59], [-9.57, 1.48, 18.71], [-8.55, 3.02, 19.83], [-10.34, 4.86, 20.17], [-7.71, 2.16, 22.09], [-5.93, 0.3, 22.52], [-12.06, -6.7, 23.57], [-9.67, 1.33, 23.58], [-13.54, -5.71, 24.87], [-10.29, 3.32, 25.13], [-2.38, -4.76, 7.67], [-10.99, 2.5, 7.38], [-1.76, -1.56, 8.68], [-4.46, -3.91, 8.83], [-3.38, -2.39, 9.93], [-5.16, -0.56, 10.27], [-2.58, -3.24, 12.17], [-11.13, 0.32, 12.5], [-1.81, -1.23, 13.63], [-4.4, -4.18, 13.75], [-3.38, -0.32, 14.87], [-5.17, -2.16, 15.21], [-2.58, -4.86, 17.13], [-11.13, 2.38, 17.46], [-1.81, -1.48, 18.59], [-4.4, -3.93, 18.71], [-3.38, -2.38, 19.83], [-5.17, -0.54, 20.17], [-2.79, -3.05, 22.23], [-11.3, 0.51, 22.31], [-1.86, -1.13, 23.64], [-4.54, -4.09, 23.86], [-3.33, -0.14, 24.96], [-6.04, -2.55, 25.53], [-2.38, 0.64, 7.67], [-5.82, -8.31, 7.38], [-6.93, -6.96, 8.68], [-4.46, 1.5, 8.83], [-8.55, -7.79, 9.93], [-10.33, -5.96, 10.27], [-7.75, -8.64, 12.17], [-0.79, 0.32, 12.5], [-6.98, -6.63, 13.63], [-4.4, 1.23, 13.75], [-8.55, -5.72, 14.87], [-10.34, -7.56, 15.21], [-2.58, 0.54, 17.13], [-5.96, -8.42, 17.46], [-6.98, -6.88, 18.59], [-4.4, 1.48, 18.71], [-8.55, -7.79, 19.83], [-10.34, -5.94, 20.17], [-7.71, -8.67, 22.02], [-0.82, 0.27, 22.37], [-6.93, -6.62, 23.38], [-4.32, 1.3, 23.7], [-8.22, -5.64, 24.8], [-10.12, -7.47, 25.11], [-12.72, -4.76, 7.67], [-10.99, -2.9, 7.38], [-12.1, -1.56, 8.68], [-4.46, -9.31, 8.83], [-13.72, -2.39, 9.93], [-5.16, -5.96, 10.27], [-12.92, -3.24, 12.17], [-11.13, -5.08, 12.5], [-12.15, -1.23, 13.63], [-14.74, -4.18, 13.75], [-3.38, -5.72, 14.87], [-5.17, -7.56, 15.21], [-12.92, -4.86, 17.13], [-11.13, -3.02, 17.46], [-12.15, -1.48, 18.59], [-14.74, -3.93, 18.71], [-13.72, -2.38, 19.83], [-5.17, -5.94, 20.17], [-12.82, -3.35, 21.99], [-11.05, -5.16, 22.42], [-12.31, -1.07, 23.37], [-14.58, -4.39, 23.5], [-3.51, -5.82, 24.78], [-5.15, -7.84, 24.75], [-10.21, -3.92, 47.92], [-4.74, -8.99, 48.62], [-14.03, -4.16, 46.34], [-11.8, -3.03, 46.22], [-10.57, -3.73, 44.11], [-4.88, -8.9, 44.17], [-14.03, -4.17, 42.03], [-11.8, -3.04, 42.03], [-10.59, -3.72, 39.91], [-4.91, -8.89, 39.91], [-14.03, -4.17, 37.8], [-11.8, -3.04, 37.8], [-10.59, -3.72, 35.68], [-4.91, -8.89, 35.68], [-14.03, -4.17, 33.57], [-11.8, -3.04, 33.57], [-10.6, -3.73, 31.44], [-4.9, -8.89, 31.44], [-14.06, -4.11, 29.27], [-11.77, -3.1, 29.27], [-10.54, -3.69, 27.09], [-4.99, -8.85, 27.12], [-5.04, -6.63, 47.92], [-9.91, -6.28, 48.62], [-8.86, -6.86, 46.34], [-6.63, -5.74, 46.22], [-5.4, -6.43, 44.11], [-10.06, -6.2, 44.17], [-8.86, -6.87, 42.03], [-6.63, -5.74, 42.03], [-5.42, -6.42, 39.91], [-10.08, -6.19, 39.91], [-8.86, -6.87, 37.8], [-6.63, -5.74, 37.8], [-5.42, -6.42, 35.68], [-10.08, -6.19, 35.68], [-8.86, -6.87, 33.57], [-6.63, -5.74, 33.57], [-5.35, -6.42, 31.52], [-10.07, -6.2, 31.45], [-8.87, -6.9, 29.31], [-6.71, -5.64, 29.53], [-5.27, -6.46, 27.73], [-10.23, -6.19, 27.33], [-6.77, 3.28, 47.92], [-1.29, -1.78, 48.62], [-10.58, 3.04, 46.34], [-8.35, 4.17, 46.22], [-7.12, 3.47, 44.11], [-1.44, -1.7, 44.17], [-10.59, 3.04, 42.03], [-8.36, 4.17, 42.03], [-7.14, 3.49, 39.91], [-1.46, -1.69, 39.91], [-10.59, 3.04, 37.8], [-8.36, 4.17, 37.8], [-7.14, 3.49, 35.68], [-1.46, -1.69, 35.68], [-10.59, 3.04, 33.57], [-8.36, 4.17, 33.57], [-7.13, 3.48, 31.51], [-1.49, -1.69, 31.5], [-10.69, 2.93, 29.4], [-8.56, 4.21, 29.53], [-7.09, 3.31, 27.79], [-1.36, -1.83, 27.23], [-1.6, 0.58, 47.92], [-6.46, 0.92, 48.62], [-5.41, 0.34, 46.34], [-3.18, 1.47, 46.22], [-1.95, 0.77, 44.11], [-6.61, 1.0, 44.17], [-5.42, 0.33, 42.03], [-3.19, 1.47, 42.03], [-1.97, 0.78, 39.91], [-6.63, 1.02, 39.91], [-5.42, 0.33, 37.8], [-3.19, 1.47, 37.8], [-1.97, 0.78, 35.68], [-6.63, 1.02, 35.68], [-5.42, 0.33, 33.57], [-3.19, 1.47, 33.57], [-1.96, 0.79, 31.44], [-6.64, 1.01, 31.44], [-5.39, 0.36, 29.32], [-3.14, 1.45, 29.29], [-1.97, 0.63, 27.16], [-6.33, 1.08, 27.07], [-8.49, -0.32, 47.92], [-3.02, -5.38, 48.62], [-12.3, -0.56, 46.34], [-10.07, 0.57, 46.22], [-8.84, -0.13, 44.11], [-3.16, -5.3, 44.17], [-12.31, -0.57, 42.03], [-10.08, 0.57, 42.03], [-8.86, -0.12, 39.91], [-3.19, -5.29, 39.91], [-12.31, -0.57, 37.8], [-10.08, 0.57, 37.8], [-8.86, -0.12, 35.68], [-3.19, -5.29, 35.68], [-12.31, -0.57, 33.57], [-10.08, 0.57, 33.57], [-8.89, -0.11, 31.42], [-3.11, -5.31, 31.34], [-12.2, -0.64, 29.17], [-9.98, 0.51, 29.17], [-8.44, -0.23, 27.2], [-3.22, -5.21, 26.95], [-3.32, -3.02, 47.92], [-8.19, -2.68, 48.62], [-7.13, -3.26, 46.34], [-4.9, -2.13, 46.22], [-3.67, -2.83, 44.11], [-8.33, -2.6, 44.17], [-7.14, -3.27, 42.03], [-4.91, -2.14, 42.03], [-3.69, -2.82, 39.91], [-8.36, -2.59, 39.91], [-7.14, -3.27, 37.8], [-4.91, -2.14, 37.8], [-3.69, -2.82, 35.68], [-8.36, -2.59, 35.68], [-7.14, -3.27, 33.57], [-4.91, -2.14, 33.57], [-3.69, -2.85, 31.48], [-8.38, -2.57, 31.48], [-7.08, -3.15, 29.39], [-4.81, -2.1, 29.37], [-3.74, -2.64, 27.06], [-8.08, -2.73, 27.16]], "relaxed_positions_A": [[-7.55, -4.76, 7.67], [-5.82, -2.9, 7.38], [-6.93, -1.56, 8.68], [-9.63, -3.91, 8.83], [-8.55, -2.39, 9.93], [-10.33, -0.56, 10.27], [-7.75, -3.24, 12.17], [-5.96, -5.08, 12.5], [-6.98, -1.23, 13.63], [-9.57, -4.18, 13.75], [-8.55, -0.32, 14.87], [-10.34, -2.16, 15.21], [-7.75, -4.86, 17.13], [-5.96, -3.02, 17.46], [-6.98, -1.48, 18.59], [-9.57, -3.93, 18.71], [-8.55, -2.38, 19.83], [-10.34, -0.54, 20.17], [-7.64, -3.21, 22.01], [-5.8, -5.02, 22.4], [-7.1, -1.27, 23.67], [-9.45, -4.21, 23.49], [-8.91, -0.44, 24.64], [-10.72, -2.35, 24.81], [-7.55, 0.64, 7.67], [-5.82, 2.5, 7.38], [-12.1, -6.96, 8.68], [-9.63, 1.5, 8.83], [-8.55, 3.02, 9.93], [-10.33, 4.85, 10.27], [-7.75, 2.16, 12.17], [-5.96, 0.32, 12.5], [-12.15, -6.63, 13.63], [-9.57, 1.23, 13.75], [-13.72, -5.72, 14.87], [-10.34, 3.24, 15.21], [-7.75, 0.54, 17.13], [-5.96, 2.38, 17.46], [-12.15, -6.88, 18.59], [-9.57, 1.48, 18.71], [-8.55, 3.02, 19.83], [-10.34, 4.86, 20.17], [-7.68, 2.1, 22.1], [-5.91, 0.21, 22.59], [-12.06, -6.72, 23.58], [-9.65, 1.27, 23.6], [-13.53, -5.73, 24.9], [-10.23, 3.28, 25.12], [-2.38, -4.76, 7.67], [-10.99, 2.5, 7.38], [-1.76, -1.56, 8.68], [-4.46, -3.91, 8.83], [-3.38, -2.39, 9.93], [-5.16, -0.56, 10.27], [-2.58, -3.24, 12.17], [-11.13, 0.32, 12.5], [-1.81, -1.23, 13.63], [-4.4, -4.18, 13.75], [-3.38, -0.32, 14.87], [-5.17, -2.16, 15.21], [-2.58, -4.86, 17.13], [-11.13, 2.38, 17.46], [-1.81, -1.48, 18.59], [-4.4, -3.93, 18.71], [-3.38, -2.38, 19.83], [-5.17, -0.54, 20.17], [-2.78, -3.05, 22.23], [-11.3, 0.51, 22.33], [-1.87, -1.18, 23.72], [-4.56, -4.06, 23.95], [-3.31, -0.2, 25.09], [-6.66, -3.34, 25.41], [-2.38, 0.64, 7.67], [-5.82, -8.31, 7.38], [-6.93, -6.96, 8.68], [-4.46, 1.5, 8.83], [-8.55, -7.79, 9.93], [-10.33, -5.96, 10.27], [-7.75, -8.64, 12.17], [-0.79, 0.32, 12.5], [-6.98, -6.63, 13.63], [-4.4, 1.23, 13.75], [-8.55, -5.72, 14.87], [-10.34, -7.56, 15.21], [-2.58, 0.54, 17.13], [-5.96, -8.42, 17.46], [-6.98, -6.88, 18.59], [-4.4, 1.48, 18.71], [-8.55, -7.79, 19.83], [-10.34, -5.94, 20.17], [-7.77, -8.73, 22.07], [-0.84, 0.21, 22.42], [-6.92, -6.61, 23.36], [-4.35, 1.24, 23.81], [-8.24, -5.56, 24.71], [-10.11, -7.46, 25.16], [-12.72, -4.76, 7.67], [-10.99, -2.9, 7.38], [-12.1, -1.56, 8.68], [-4.46, -9.31, 8.83], [-13.72, -2.39, 9.93], [-5.16, -5.96, 10.27], [-12.92, -3.24, 12.17], [-11.13, -5.08, 12.5], [-12.15, -1.23, 13.63], [-14.74, -4.18, 13.75], [-3.38, -5.72, 14.87], [-5.17, -7.56, 15.21], [-12.92, -4.86, 17.13], [-11.13, -3.02, 17.46], [-12.15, -1.48, 18.59], [-14.74, -3.93, 18.71], [-13.72, -2.38, 19.83], [-5.17, -5.94, 20.17], [-12.88, -3.39, 22.0], [-11.08, -5.18, 22.4], [-12.36, -1.06, 23.38], [-14.62, -4.42, 23.55], [-3.52, -5.8, 24.82], [-5.14, -7.82, 24.74], [-10.22, -3.87, 47.99], [-4.74, -8.93, 48.69], [-14.03, -4.11, 46.41], [-11.8, -2.98, 46.29], [-10.57, -3.67, 44.18], [-4.89, -8.85, 44.24], [-14.04, -4.11, 42.1], [-11.81, -2.98, 42.1], [-10.59, -3.66, 39.98], [-4.92, -8.83, 39.98], [-14.04, -4.11, 37.87], [-11.81, -2.98, 37.87], [-10.59, -3.66, 35.75], [-4.92, -8.83, 35.75], [-14.04, -4.11, 33.64], [-11.81, -2.98, 33.63], [-10.6, -3.66, 31.51], [-4.91, -8.85, 31.52], [-14.06, -4.05, 29.34], [-11.79, -3.01, 29.36], [-10.68, -3.62, 27.14], [-4.93, -8.78, 27.15], [-5.05, -6.57, 47.99], [-9.91, -6.23, 48.69], [-8.86, -6.81, 46.41], [-6.63, -5.68, 46.29], [-5.4, -6.38, 44.18], [-10.06, -6.15, 44.24], [-8.87, -6.81, 42.1], [-6.64, -5.68, 42.1], [-5.42, -6.36, 39.98], [-10.09, -6.13, 39.98], [-8.87, -6.81, 37.87], [-6.64, -5.68, 37.87], [-5.42, -6.36, 35.75], [-10.09, -6.13, 35.75], [-8.87, -6.81, 33.64], [-6.64, -5.68, 33.63], [-5.36, -6.39, 31.59], [-10.07, -6.13, 31.52], [-8.92, -6.86, 29.35], [-6.74, -5.62, 29.62], [-5.29, -6.43, 27.83], [-10.24, -6.13, 27.36], [-6.77, 3.33, 47.99], [-1.3, -1.73, 48.69], [-10.58, 3.1, 46.41], [-8.36, 4.23, 46.29], [-7.13, 3.53, 44.18], [-1.44, -1.64, 44.24], [-10.59, 3.09, 42.1], [-8.36, 4.22, 42.1], [-7.14, 3.54, 39.98], [-1.47, -1.63, 39.98], [-10.59, 3.09, 37.87], [-8.36, 4.22, 37.87], [-7.14, 3.54, 35.75], [-1.47, -1.63, 35.75], [-10.59, 3.09, 33.64], [-8.36, 4.22, 33.63], [-7.12, 3.54, 31.57], [-1.5, -1.64, 31.57], [-10.66, 2.96, 29.5], [-8.55, 4.27, 29.6], [-7.1, 3.37, 27.84], [-1.2, -1.73, 27.29], [-1.6, 0.63, 47.99], [-6.47, 0.97, 48.69], [-5.41, 0.4, 46.41], [-3.19, 1.52, 46.29], [-1.96, 0.83, 44.18], [-6.61, 1.06, 44.24], [-5.42, 0.39, 42.1], [-3.19, 1.52, 42.1], [-1.97, 0.84, 39.98], [-6.64, 1.07, 39.98], [-5.42, 0.39, 37.87], [-3.19, 1.52, 37.87], [-1.97, 0.84, 35.75], [-6.64, 1.07, 35.75], [-5.42, 0.39, 33.64], [-3.19, 1.52, 33.63], [-1.98, 0.84, 31.49], [-6.64, 1.06, 31.5], [-5.43, 0.45, 29.34], [-3.14, 1.49, 29.34], [-1.92, 0.71, 27.22], [-6.33, 1.14, 27.09], [-8.49, -0.27, 47.99], [-3.02, -5.33, 48.69], [-12.31, -0.51, 46.41], [-10.08, 0.62, 46.29], [-8.85, -0.07, 44.18], [-3.17, -5.25, 44.24], [-12.31, -0.51, 42.1], [-10.09, 0.62, 42.1], [-8.87, -0.06, 39.98], [-3.19, -5.23, 39.98], [-12.31, -0.51, 37.87], [-10.09, 0.62, 37.87], [-8.87, -0.06, 35.75], [-3.19, -5.23, 35.75], [-12.31, -0.51, 33.64], [-10.09, 0.62, 33.63], [-8.9, -0.05, 31.47], [-3.13, -5.24, 31.41], [-12.2, -0.55, 29.24], [-9.95, 0.55, 29.2], [-8.41, -0.22, 27.2], [-3.27, -5.12, 26.98], [-3.32, -2.97, 47.99], [-8.19, -2.63, 48.69], [-7.14, -3.21, 46.41], [-4.91, -2.08, 46.29], [-3.68, -2.77, 44.18], [-8.34, -2.55, 44.24], [-7.14, -3.21, 42.1], [-4.92, -2.08, 42.1], [-3.7, -2.76, 39.98], [-8.36, -2.53, 39.98], [-7.14, -3.21, 37.87], [-4.92, -2.08, 37.87], [-3.7, -2.76, 35.75], [-8.36, -2.53, 35.75], [-7.14, -3.21, 33.64], [-4.92, -2.08, 33.63], [-3.71, -2.78, 31.5], [-8.37, -2.51, 31.56], [-7.07, -3.12, 29.49], [-4.82, -2.03, 29.33], [-3.55, -2.54, 27.15], [-8.19, -2.73, 27.34]], "largest_force_eV_per_A": 0.054}, "notes_on_the_results": {"warnings": ["The joined cell has rearranged, moving an atom of Cd in CdP₂ by 1.9 Å, and another search could end elsewhere."]}, "run_times": ["structure search with the learned potential PET-MAD and D3 (252 atoms): 499 s on 16 vCPUs (Intel Xeon).", "r²SCAN+rVV10 potentials and edges of a bulk crystal in our DFT code, 2 runs (2 to 12 atoms): 7 to 13 s each on 16 vCPUs (AMD EPYC, Intel Xeon).", "HSE06 band edges of a bulk crystal in our DFT code, 2 runs (2 to 12 atoms): 13 to 19 s each on 16 vCPUs (AMD EPYC, Intel Xeon).", "r²SCAN+rVV10 relaxation of a slab in our DFT code, 3 runs (120 to 252 atoms): 111 to 1,991 s each on 16 vCPUs (AMD EPYC).", "r²SCAN+rVV10 single point of a slab in our DFT code, 3 runs (120 to 252 atoms): 78 to 393 s each on 16 vCPUs (AMD EPYC, Intel Xeon)."]}